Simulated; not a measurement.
{"subject": "Segregation of Ge to the Σ17 (530)[001] symmetric tilt boundary of Mo (bcc)", "series": ["Guests at the Σ17 (530)[001] symmetric tilt boundary of Mo (bcc), in which the guest changes", "Ge at the grain boundaries of Mo (bcc), in which the boundary changes", "Ge at the Σ17 (530)[001] symmetric tilt boundary of bcc metals, in which the host changes"], "method": "Plane-wave PAW r²SCAN, at a cutoff of 450 eV, with no spin–orbit coupling, zero-point energy or entropy. The periodic cell has 144 sites and one guest for every 0.87 nm² of the boundary, 9.5 Å from its images. Its size is fixed, and its second boundary, whose atoms are held, is 13.2 Å away. The learned potential PET-MAD proposed forms at the boundary from 22 starts. r²SCAN relaxed 6 of those forms, mostly the likeliest to be lowest. The perfect crystal, in a cell of 128 sites, was searched likewise. The starts had the guest both on sites and in holes, and an atom that it replaces goes to the perfect crystal. A guest beside a vacancy wasn't tried, and a large one may lie lower there. Relaxations ran to 0.015 eV/Å, looser than the program's default, on 4 k-points with a Gaussian smearing of 0.25 eV. Each energy is a single point on 25 k-points, at a smearing of 0.15 eV, with a search for lower electronic states, extrapolated to no smearing. In those the program solves a few k-points and interpolates to the rest, which isn't its default, and the search's trials take a coarser mesh. The other cells' meshes are about as dense. The other methods are such single points on r²SCAN's lowest structures, scaled to their own volume of Mo: PBEsol (300 eV, lengths × 0.9932) and RPBE (300 eV, lengths × 1.008). Neighbours are an element's atoms up to 1.25 times as far as its nearest. A segregation energy is a form's energy less that of the guest's lowest form in the perfect crystal, so a negative one means that the boundary binds it. Whether the guest would dissolve or precipitate isn't tested.", "known_errors": "In our tests on 14 cases in metals, twice the area moved the lowest segregation energy by 0.04 eV on average (6% of the mean size, and at most 0.20 eV), and the change in the work of separation by 0.05 eV on average (5% of the mean size, and at most 0.39 eV). Harder searches on other potentials found a form over 0.05 eV lower, in the bulk or at the boundary, in none of 40 random cases, and on the faces in 1 of 40.", "lab_check": "This sort missed its lab check, of segregation energies in metals. Differences between guests' enthalpies in one metal were off by 0.43 eV, or 139% of their measured size. The median of three of our higher-energy boundaries stood for a polycrystal. Ours is the lowest site's energy at 0 K, while a measurement is made hot, and averages over many sites.", "clean_boundary": {"method": "r²SCAN", "crystal": "bcc", "sigma": 17, "disorientation_deg": 28.07, "energy_J_m2": 2.053, "excess_volume_A": 0.22, "work_of_separation_J_m2": 4.55, "roomiest_hole_radius_A": 2.0, "roomiest_hole_radius_in_the_bulk_A": 1.76, "repeat_in_coincidence_cells": 1, "found_by": "A search of 2,924 trials on interatomic potentials, ranked by the learned PET-MAD, varied the grains' slide, the boundary's number of atoms and its repeat, at the crystal's composition. r²SCAN relaxed the lowest candidates, and this is the lowest of those that ended soundly, or the simplest that ties with it."}, "in_the_perfect_crystal": [{"form": "in place of Mo", "r²SCAN": {"site_without_the_guest": {"neighbours": "14 Mo at a mean 2.91 Å", "Voronoi_volume_A3": 15.6}, "guest_to_neighbours_A": {"Mo": [2.75, 2.75, 2.75, 2.75, 2.76, 2.76, 2.76, 2.76, 3.12, 3.12, 3.12, 3.12, 3.12, 3.12]}, "guest_Voronoi_volume_A3": 15.9, "largest_move_of_the_host_A": 0.03, "guest_Bader_charge_e": -0.57}}], "at_the_boundary": [{"form": "in place of Mo, 0.5 Å from the plane", "such_places_per_nm2": 6.91, "r²SCAN": {"site_without_the_guest": {"neighbours": "8 Mo at a mean 2.73 Å", "Voronoi_volume_A3": 15.9}, "guest_to_neighbours_A": {"Mo": [2.48, 2.49, 2.69, 2.71, 2.84, 2.84, 2.86, 2.99, 2.99, 3.08]}, "guest_Voronoi_volume_A3": 16.0, "largest_move_of_the_host_A": 0.17, "guest_Bader_charge_e": -0.67, "segregation_energy_eV": -0.67}}, {"form": "in place of Mo, 1.6 Å from the plane (the tightest site)", "such_places_per_nm2": 6.91, "r²SCAN": {"site_without_the_guest": {"neighbours": "8 Mo at a mean 2.71 Å", "Voronoi_volume_A3": 15.4}, "guest_to_neighbours_A": {"Mo": [2.48, 2.53, 2.68, 2.69, 2.7, 2.72, 2.94, 2.96, 2.96]}, "guest_Voronoi_volume_A3": 15.5, "largest_move_of_the_host_A": 0.17, "guest_Bader_charge_e": -0.63, "segregation_energy_eV": -0.5}}, {"form": "in place of Mo, 0.7 Å from the plane (the roomiest site)", "such_places_per_nm2": 6.91, "r²SCAN": {"site_without_the_guest": {"neighbours": "13 Mo at a mean 2.99 Å", "Voronoi_volume_A3": 17.6}, "guest_to_neighbours_A": {"Mo": [2.66, 2.67, 2.71, 2.8, 2.8, 2.87, 2.88, 2.99, 2.99, 3.24, 3.31]}, "guest_Voronoi_volume_A3": 17.4, "largest_move_of_the_host_A": 0.15, "guest_Bader_charge_e": -0.56, "segregation_energy_eV": -0.34}}, {"form": "in place of Mo, 1.9 Å from the plane", "such_places_per_nm2": 6.91, "r²SCAN": {"site_without_the_guest": {"neighbours": "14 Mo at a mean 2.96 Å", "Voronoi_volume_A3": 16.7}, "guest_to_neighbours_A": {"Mo": [2.65, 2.66, 2.78, 2.79, 2.84, 2.85, 2.91, 2.95, 3.11, 3.17, 3.17, 3.3]}, "guest_Voronoi_volume_A3": 17.2, "largest_move_of_the_host_A": 0.22, "guest_Bader_charge_e": -0.56, "segregation_energy_eV": -0.33}}, {"form": "in place of Mo, 3.0 Å from the plane", "such_places_per_nm2": 6.91, "r²SCAN": {"site_without_the_guest": {"neighbours": "14 Mo at a mean 2.93 Å", "Voronoi_volume_A3": 16.2}, "guest_to_neighbours_A": {"Mo": [2.68, 2.71, 2.78, 2.82, 2.84, 2.86, 2.91, 2.91, 2.93, 3.06, 3.14, 3.16, 3.27, 3.28]}, "guest_Voronoi_volume_A3": 16.7, "largest_move_of_the_host_A": 0.27, "guest_Bader_charge_e": -0.56, "segregation_energy_eV": -0.24}}, {"form": "interstitial, 0.3 Å from the plane", "such_places_per_nm2": 6.91, "r²SCAN": {"nearest_site_of_the_clean_cell_A": 1.45, "guest_to_neighbours_A": {"Mo": [2.36, 2.39, 2.54, 2.65, 2.65, 2.67, 2.71, 2.72, 2.77]}, "guest_Voronoi_volume_A3": 13.8, "largest_move_of_the_host_A": 0.92, "guest_Bader_charge_e": -0.75, "segregation_energy_eV": 0.0}}], "lowest_form": {"segregation_energy_eV": {"r²SCAN": -0.67, "PBEsol": -0.54, "RPBE": -0.58}, "agreement": "The methods agree on the sign. In r²SCAN, PBEsol and RPBE the boundary binds the guest. They span 0.13 eV, or 19% of the largest."}, "cohesion": {"method": "The cell is parted at the weakest cut that was found for the clean boundary (others may be as weak) by 13 Å of vacuum, with a dipole correction, and relaxed. The change in the work of separation is the guest's energy on the faces less that in its lowest form at the boundary (Rice and Wang's measure), so a positive one strengthens it and a negative one embrittles it. This is ideal brittle parting, with no plasticity, and it matters only as far as the guest gathers there. r²SCAN relaxed 3 of the potential's forms on the faces.", "lab_check": "This sort passed its lab check, of the sign of a guest's effect on cohesion in metals. Most of those measurements are loose, and the size of the change is unchecked.", "with_the_guest_in_its_lowest_form_on_or_just_under_either_face": {"form": "added, 0.5 Å beyond the outermost plane of a face", "r²SCAN": {"guest_to_neighbours_A": {"Mo": [2.59, 2.59, 2.67, 2.67, 2.84, 3.11]}, "largest_move_of_the_host_A": 0.13, "guest_Bader_charge_e": -0.63, "change_in_work_function_eV": 0.14, "segregation_energy_eV": -2.36}, "change_in_work_of_separation_eV_per_guest": {"r²SCAN": -1.69, "PBEsol": -1.65, "RPBE": -1.62}, "at_this_coverage": {"r²SCAN": {"J_m2": -0.31, "percent_of_the_clean_work": -6.9}}, "agreement": "The methods agree on the sign. In r²SCAN, PBEsol and RPBE it lowers the work of separation of the boundary. They span 0.07 eV, or 4% of the largest."}, "with_the_guest_left_where_that_cut_finds_it": {"form": "in place of Mo, in the outermost plane of a face", "r²SCAN": {"site_without_the_guest": {"neighbours": "7 Mo at a mean 2.79 Å"}, "guest_to_neighbours_A": {"Mo": [2.66, 2.66, 2.69, 2.69, 2.95, 3.14, 3.15, 3.17]}, "largest_move_of_the_host_A": 0.09, "guest_Bader_charge_e": -0.58, "change_in_work_function_eV": 0.01, "segregation_energy_eV": -2.13}, "change_in_work_of_separation_eV_per_guest": {"r²SCAN": -1.46, "PBEsol": -1.47, "RPBE": -1.43}, "at_this_coverage": {"r²SCAN": {"J_m2": -0.27, "percent_of_the_clean_work": -5.9}}, "agreement": "The methods agree on the sign. In r²SCAN, PBEsol and RPBE it lowers the work of this parting, which isn't the easiest. They span 0.04 eV, or 3% of the largest."}}, "structure": {"about": "The lowest form at the boundary, relaxed in r²SCAN, in Å, from the guest outwards. The boundary is normal to z.", "cell": [[9.452, 0.0, 0.0], [4.726, 9.186, 0.0], [0.0, 0.0, 26.369]], "atoms": "Ge 0.00 0.00 0.00; Mo -1.31 0.30 2.08; Mo 1.31 0.51 -2.06; Mo 1.57 -2.19 -0.05; Mo -1.64 -2.15 -0.06; Mo -1.87 0.48 -2.08; Mo 1.85 0.27 2.15; Mo 0.63 2.49 1.25; Mo -0.30 -1.67 -2.46; Mo -0.51 2.62 -1.35; Mo 3.08 0.08 0.02; Mo 0.31 -1.87 2.47; Mo -3.24 0.10 0.00; Mo -2.55 2.52 1.31; Mo 2.66 2.66 -1.40; Mo 2.85 -1.68 -2.50; Mo -2.84 -1.85 2.48; Mo 0.37 0.84 4.17; Mo -0.36 1.03 -4.16; Mo -0.55 -4.38 -1.06; Mo -3.46 -1.69 -2.49; Mo 3.47 -1.87 2.49; Mo 0.64 -4.51 1.07; Mo 3.80 2.51 1.24; Mo -1.12 2.98 3.60; Mo 4.44 0.50 -2.05; Mo -4.46 0.28 2.12; Mo 1.17 3.18 -3.62; Mo 1.22 -1.12 -4.70; Mo -1.20 -1.34 4.70; Mo 1.17 -3.80 -3.10; Mo 2.02 2.97 3.58; Mo -2.77 0.85 4.17; Mo 2.80 1.04 -4.17; Mo -1.12 -4.01 3.12; Mo -1.97 3.18 -3.62; Mo -1.94 -1.13 -4.70; Mo -4.76 -2.14 -0.06; Mo -2.52 -4.51 1.06; Mo 1.96 -1.35 4.72; Mo -1.98 -3.80 -3.10; Mo 2.03 -4.00 3.12; Mo 3.53 0.85 4.17; Mo -3.51 1.04 -4.15; Mo -3.70 -4.38 -1.07; Mo -0.37 -3.27 -5.24; Mo 0.41 -3.49 5.23; Mo 4.33 3.18 -3.63; Mo 5.79 2.66 -1.37; Mo -4.34 -1.34 4.71; Mo -1.18 1.37 6.32; Mo -4.26 -4.01 3.11; Mo 1.21 1.59 -6.33; Mo 1.97 1.37 6.32; Mo 0.41 3.52 5.77; Mo 2.78 -3.27 -5.25; Mo -1.94 1.59 -6.33; Mo -2.74 -3.49 5.23; Mo -0.37 -0.57 -6.85; Mo -0.38 3.75 -5.77; Mo 0.40 -0.79 6.85; Mo 5.17 2.97 3.60; Mo -5.09 -1.12 -4.70; Mo -5.13 -3.81 -3.10; Mo -3.53 -3.27 -5.25; Mo -2.74 3.53 5.77; Mo -5.67 -4.50 1.08; Mo 2.78 -0.57 -6.85; Mo -2.75 -0.79 6.85; Mo 2.77 3.76 -5.77; Mo 3.56 3.53 5.77; Mo -3.52 -0.57 -6.85; Mo 3.55 -0.79 6.85; Mo 4.36 1.59 -6.34; Mo 1.19 -2.72 -7.41; Mo -1.17 -2.96 7.40; Mo -1.96 -2.72 -7.41; Mo -6.83 -4.39 -1.07; Mo 1.98 -2.96 7.41; Mo 5.13 1.37 6.33; Mo -5.89 -3.49 5.24; Mo 0.40 1.91 8.49; Mo -0.35 2.16 -8.47; Mo -1.17 4.06 7.93; Mo -4.32 -2.96 7.41; Mo 5.92 3.75 -5.77; Mo 1.22 -0.04 -9.00; Mo -1.17 -0.26 9.02; Mo 1.20 4.30 -7.94; Mo -2.75 1.91 8.49; Mo 1.98 4.06 7.93; Mo 2.80 2.16 -8.47; Mo -1.93 -0.04 -9.00; Mo 1.98 -0.26 9.02; Mo -1.95 4.30 -7.94; Mo 3.55 1.90 8.49; Mo -5.11 -2.72 -7.41; Mo -3.50 2.16 -8.47; Mo -0.44 -2.15 -9.61; Mo 0.43 -2.41 9.55; Mo -4.33 -0.26 9.02; Mo 4.38 -0.04 -9.01; Mo 4.35 4.31 -7.94; Mo 2.71 -2.16 -9.60; Mo -2.72 -2.41 9.55; Mo 5.13 4.06 7.93; Mo -3.59 -2.15 -9.60; Mo 1.13 -4.35 -10.06; Mo -1.23 2.45 10.68; Mo -0.23 0.55 -11.04; Mo 0.44 4.58 10.08; Mo 1.30 2.69 -10.70; Mo 1.92 2.45 10.68; Mo -2.02 -4.35 -10.06; Mo 0.34 0.26 11.14; Mo -1.85 2.69 -10.70; Mo 2.92 0.55 -11.04; Mo -5.87 -2.41 9.55; Mo -2.81 0.26 11.14; Mo -3.38 0.55 -11.04; Mo 3.59 4.58 10.07; Mo 3.49 0.26 11.14; Mo 4.45 2.69 -10.70; Mo -1.06 -1.90 11.78; Mo 5.07 2.45 10.68; Mo 2.09 -1.90 11.78; Mo -5.17 -4.35 -10.06; Mo 0.89 -1.68 -12.00; Mo -2.26 -1.68 -12.00; Mo -4.21 -1.90 11.78; Mo -0.64 -3.89 -12.12; Mo 0.56 -4.04 12.12; Mo 6.74 4.58 10.07; Mo 2.51 -3.89 -12.12; Mo -2.60 -4.04 12.12; Mo -1.43 0.71 -13.17; Mo -5.41 -1.68 -12.00; Mo -3.79 -3.89 -12.12; Mo 1.72 0.71 -13.17; Mo 0.10 2.91 13.07; Mo -3.05 2.91 13.07; Mo 3.25 2.91 13.07; Mo -5.75 -4.04 12.12; Mo 4.87 0.71 -13.17"}, "run_times": ["relaxations with the learned potential PET-MAD, which propose the guest's sites, 3 runs (128 to 144 atoms): 70 to 159 s each on 16 vCPUs (AMD EPYC, Intel Xeon).", "r²SCAN relaxation, 13 runs (128 to 145 atoms): 168 to 1,458 s each on 8 vCPUs (AMD EPYC, AMD EPYC 9755, Intel Xeon).", "r²SCAN single point, with a search for lower electronic states, in the DFT code, 3 runs (128 to 144 atoms): 340 to 1,396 s each on 16 vCPUs (AMD EPYC, Intel Xeon).", "PBEsol stresses of the perfect crystal, for its lattice, in the DFT code (1 atoms): 5 s on 16 vCPUs (AMD EPYC).", "PBEsol single point, with a search for lower electronic states, in the DFT code, 4 runs (128 to 145 atoms): 21 to 54 s each on one H100.", "PBEsol single point, with a search for lower electronic states, in the DFT code (128 atoms): 144 s on 16 vCPUs (AMD EPYC).", "RPBE stresses of the perfect crystal, for its lattice, in the DFT code (1 atoms): 4 s on 16 vCPUs (AMD EPYC).", "RPBE single point, with a search for lower electronic states, in the DFT code, 2 runs (128 atoms): 100 to 253 s each on 16 vCPUs (AMD EPYC).", "r²SCAN single point, with a search for lower electronic states, in the DFT code, 8 runs (144 to 145 atoms): 49 to 88 s each on one H100.", "PBEsol single point, with a search for lower electronic states, in the DFT code, 2 runs (144 atoms): 24 to 26 s each on one H200.", "RPBE single point, with a search for lower electronic states, in the DFT code, 3 runs (144 to 145 atoms): 22 to 34 s each on one H100.", "RPBE single point, with a search for lower electronic states, in the DFT code, 2 runs (144 atoms): 29 to 32 s each on one H200.", "r²SCAN relaxation, in which at least one calculation stopped for want of memory: 581 s on 8 vCPUs (AMD EPYC).", "r²SCAN relaxation (144 atoms): 20 s on one H200.", "r²SCAN relaxation, 4 runs (144 to 145 atoms): 18 to 22 s each on one H100.", "r²SCAN single point, with a search for lower electronic states, in the DFT code (144 atoms): 78 s on one H200."]}